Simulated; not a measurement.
{"material": "P4/mmm TiAl(110) on Fd-3m MgAl₂O₄(100)", "family": "metals on semiconductors and insulators", "design": {"substrate": "MgAl2O4", "film": "TiAl", "fit": 1}, "method": "One abrupt interface between two stoichiometric slabs in vacuum, at 0 K, with the film strained to the substrate. Indices are on the axes of each space group's standard setting. Each crystal was relaxed beforehand in r²SCAN+rVV10 in VASP. The learned potential PET-MAD ranked its faces and endings, and with D3 chose the arrangement, and but for magnetic metals and some other magnets set the film's thinning and inner displacements and each slab's far face, which DFT holds as they are. r²SCAN+rVV10 in our DFT code (PAW, 480 eV, dipole correction) relaxed up to 6 Å on each side of the interface, and the same atoms of each slab alone, for up to three pairs of endings. The values are those of the pair with the highest work of separation less the cost of its two cuts, which is the potential's less what the bare slabs gain in DFT. That pair's bare substrate is then looked up in a table, made once beforehand, of the slabs that this library's calculations relaxed for the same cut of that face. The lowest in the same cell and on the same k-mesh is taken, unless one on another mesh, or in a smaller cell that tiles this one, is clearly lower. Any with more paired anions is passed over. The table's slab is run as it stands, in this cell and on this k-mesh, and here it's 0.81 J/m² lower than the search's own. So the work of separation, the substrate's bare levels and the dipole are that slab's. The bare film is the search's own, and may not be its lowest. The field that carries the joined cell's band edges to the interface is still fitted with the search's own slab. Band edges are those of the unstrained bulk crystals in HSE06, plus any spin–orbit shift, lined up by the atoms' potentials in each slab's middle, and followed to the interface along any field there.", "check_against_measurements": {"summary": "The barriers were compared with published measurements on 249 pairs, whatever face was measured and with a pair's two barriers related by its measured gap, and were 0.45 eV off for electrons and 0.53 for holes (root mean square), with the largest misses on wide gaps. Their differences between two substrates under one metal beat predicting none, though for electrons only narrowly without the gaps of over 5 eV, but those between two metals on one substrate didn't: they were 0.44 eV off against 0.38, though 70% of those measured at 0.2 eV or more had the right sign. The works were compared with those of 62 pairs, mostly from liquid drops on ceramics or glass and then raised by 28% (the median by which the solid metals' calculated surface energies exceed their liquids' measured surface tensions), and were 0.76 J/m² too high on average, most of all on nitrides, SiC and diamond, and their differences were worse than predicting none (1.04 against 0.54 J/m²). The dipole is unchecked. Where two metals' barriers were calculated to differ by 0.65 eV or more, the measured difference was typically a third of that, so a ranking of metals is the calculation's, and may not hold in real contacts. The 25 electron barriers that were calculated at 0.6 eV or less, with 1.5 eV or more for holes, were 0.5 eV too low on average. About a fifth of the library was added after this comparison: most of its magnets, ordered alloys and semimetals, every crystal of over 24 atoms, and those with Pr, Nd or a noble gas. Eleven electron barriers with those metals, seven of them Cr's, were then 0.77 eV off, or 0.43 without Cr on BN, which was 2.2 eV too low. Three more were stopped unfinished.", "properties": {"electron barrier": {"bar": "missed, with an error in a change of substrate of 0.63 eV, against a bar of 0.40 and 1.31 for predicting no change", "least_change_taken_as_resolved": "0.65 eV"}, "hole barrier": {"bar": "missed, with an error in a change of substrate of 0.80 eV, against a bar of 0.40 and 1.71 for predicting no change", "least_change_taken_as_resolved": "0.8 eV"}}, "failed": {"a barrier's change between two metals on one substrate": "an error of 0.44 eV, against a bar of 0.40 and 0.38 for predicting no change", "work of separation": "an error in a change of 1.04 J/m², against a bar of 0.45 and 0.54 for predicting no change"}}, "known_limit": "Against measurements of liquid metals on crystals with a gap, this method's works of separation did worse than predicting no change. They are those of ideal, clean faces, and can be many times the measured ones, above all on diamond, SiC and nitrides. Our DFT code often warns that a k-mesh, which is shifted off Γ, lacks the crystal's symmetry. For 107 bulk crystals with that warning, the HSE06 gaps were within 0.1 eV of VASP's. Its effect on the slabs is untested.", "warnings": ["Nothing tests how far the two crystals would react in time, or whether this interface could be grown. Other faces, endings or oxygen contents can give very different values."], "caution": "Some of these results are doubtful; see the notes after them.", "substrate": {"formula": "MgAl2O4", "space_group": "Fd-3m", "lattice_lengths_A": [8.062, 8.062, 8.062], "face": "(100)", "cells_in_the_ending": 1, "outer_planes_before_relaxing": "AlO₂, Mg at 1.1 Å, Al₂O₄ at 2.1 Å (the cut goes through a plane of Al₂O₄, and leaves it partly filled, with AlO₂)", "on_the_relaxed_bare_face": "each element's outermost atom lies at a depth of 0.0 Å for O, 1.0 Å for Al and 1.2 Å for Mg", "hse06_gap_eV": 7.27, "r2scan_rvv10_gap_without_spin_orbit_coupling_eV": 6.22, "spin_orbit_coupling_included": false, "bare_ionisation_energy_eV": 8.99, "bare_electron_affinity_eV": 1.72}, "film": {"formula": "TiAl", "space_group": "P4/mmm", "lattice_lengths_A": [2.806, 2.806, 4.061], "face": "(110)", "cells_in_the_ending": 1, "outer_planes_before_relaxing": "TiAl, TiAl at 2.0 Å", "on_the_relaxed_bare_face": "each element's outermost atom lies at a depth of 0.0 Å for Al and 0.0 Å for Ti", "note": "The lattice lengths are the unstrained crystal's, and the bare levels the strained film's.", "bare_work_function_eV": 4.2}, "fit": "2 cells of TiAl(110) on 1 of MgAl₂O₄(100), with [1-11] along [011], in 32.5 Å² and 87 atoms; the film is strained by +1.6% and −0.8% in the plane and −0.3% along its normal", "values": {"electron_barrier_eV": null, "hole_barrier_eV": null, "work_of_separation_J_per_m2": null, "shortest_distance_across_A": null, "interface_dipole_eV": null}, "standard_errors": {}, "definitions": {"electron_barrier_eV": "The substrate's conduction edge less the Fermi level.", "hole_barrier_eV": "The Fermi level less the substrate's valence edge.", "work_of_separation_J_per_m2": "The energy to part the interface into two relaxed slabs, with the film still strained.", "shortest_distance_across_A": "The shortest distance between an atom of the substrate and one of the film.", "interface_dipole_eV": "How far joining raises the film's levels against the substrate's, from where a common vacuum level puts them."}, "search": ["MgAl₂O₄ ends, before relaxing and in one cell of its face, in AlO₂, Mg at 1.1 Å, Al₂O₄ at 2.1 Å (the cut goes through a plane of Al₂O₄, and leaves it partly filled, with AlO₂)", "TiAl ends, before relaxing and in one cell of its face, in TiAl, TiAl at 2.0 Å", "TiAl's (110) is (100) on the fcc-like axes that are often used for it"], "other_endings": [], "bonding": null, "structure": {"cell_A": [[5.7, 0.0, 0.0], [0.0, 5.7, 0.0], [0.0, 0.0, 44.8]], "symbols": "O Al O Mg O O Al Al O O Mg O O Al Al O O Mg O O Al Al O O Mg O O Al Al O O Mg O O Al Al O O Mg O O Al Al O O Mg O O Al Al O O Mg O O Al Al O O Mg O Al O Ti Al Ti Al Ti Al Ti Al Ti Al Ti Al Ti Al Ti Al Ti Al Ti Al Ti Al Ti Al", "substrate_atoms": 63, "positions_from_the_learned_potential_A": [[1.28, 3.2, 7.23], [5.66, 3.94, 7.87], [4.09, 4.57, 7.78], [2.75, 3.1, 8.4], [5.61, 1.12, 9.48], [0.09, 4.37, 9.61], [4.18, 5.61, 9.52], [1.35, 0.05, 9.84], [2.71, 4.44, 9.85], [2.79, 1.27, 9.58], [0.01, 2.7, 10.65], [1.56, 0.08, 11.65], [4.09, 0.01, 11.53], [2.87, 1.45, 11.67], [2.83, 4.28, 11.69], [4.12, 2.85, 11.77], [1.57, 2.84, 11.79], [5.64, 5.7, 12.69], [2.85, 4.12, 13.58], [2.85, 1.58, 13.58], [1.43, 2.85, 13.69], [4.28, 2.85, 13.69], [0.0, 1.58, 13.8], [5.7, 4.12, 13.8], [2.85, -0.0, 14.7], [4.43, 2.85, 15.6], [1.27, 2.85, 15.6], [-0.0, 4.28, 15.71], [-0.0, 1.43, 15.71], [1.27, -0.0, 15.82], [4.43, -0.0, 15.82], [2.85, 2.85, 16.72], [5.7, 1.27, 17.62], [5.7, 4.43, 17.62], [4.28, -0.0, 17.72], [1.43, -0.0, 17.72], [2.85, 4.43, 17.83], [2.85, 1.27, 17.83], [5.7, 2.85, 18.73], [1.58, -0.0, 19.63], [4.12, -0.0, 19.63], [2.85, 1.43, 19.74], [2.85, 4.28, 19.74], [4.12, 2.85, 19.85], [1.58, 2.85, 19.85], [5.7, 5.65, 20.73], [2.85, 4.13, 21.67], [2.86, 1.58, 21.65], [1.44, 2.85, 21.75], [4.27, 2.86, 21.73], [0.01, 1.57, 21.79], [0.01, 4.09, 21.89], [2.89, 0.02, 22.8], [4.43, 2.78, 23.7], [1.27, 2.77, 23.67], [5.66, 4.23, 23.81], [5.67, 1.35, 23.59], [1.28, 0.0, 23.96], [4.53, 5.67, 23.79], [2.85, 2.82, 24.87], [0.24, 4.19, 25.67], [1.51, 5.55, 25.76], [2.71, 1.18, 25.84], [4.31, 5.5, 37.56], [4.31, 2.65, 37.57], [0.04, 4.08, 35.6], [0.04, 1.22, 35.64], [4.32, 5.5, 33.64], [1.47, 5.5, 33.65], [0.04, 4.07, 31.71], [0.05, 1.23, 31.67], [4.32, 5.49, 29.74], [1.46, 5.5, 29.7], [5.67, 4.08, 27.53], [0.08, 1.18, 27.85], [1.46, 2.65, 37.56], [1.46, 5.5, 37.57], [2.89, 1.23, 35.6], [2.89, 4.07, 35.64], [1.47, 2.65, 33.64], [4.32, 2.65, 33.65], [2.9, 1.23, 31.7], [2.89, 4.08, 31.68], [1.46, 2.67, 29.72], [4.33, 2.66, 29.7], [2.95, 1.27, 27.68], [2.86, 4.11, 27.79]], "relaxed_positions_A": [[1.28, 3.2, 7.23], [5.66, 3.94, 7.87], [4.09, 4.57, 7.78], [2.75, 3.1, 8.4], [5.61, 1.12, 9.48], [0.09, 4.37, 9.61], [4.18, 5.61, 9.52], [1.35, 0.05, 9.84], [2.71, 4.44, 9.85], [2.79, 1.27, 9.58], [0.01, 2.7, 10.65], [1.56, 0.08, 11.65], [4.09, 0.01, 11.53], [2.87, 1.45, 11.67], [2.83, 4.28, 11.69], [4.12, 2.85, 11.77], [1.57, 2.84, 11.79], [5.64, 5.7, 12.69], [2.85, 4.12, 13.58], [2.85, 1.58, 13.58], [1.43, 2.85, 13.69], [4.28, 2.85, 13.69], [0.0, 1.58, 13.8], [5.7, 4.12, 13.8], [2.85, 0.0, 14.7], [4.43, 2.85, 15.6], [1.27, 2.85, 15.6], [0.0, 4.28, 15.71], [0.0, 1.43, 15.71], [1.27, 0.0, 15.82], [4.43, 0.0, 15.82], [2.85, 2.85, 16.72], [5.7, 1.27, 17.62], [5.7, 4.43, 17.62], [4.28, 0.0, 17.72], [1.43, 0.0, 17.72], [2.85, 4.43, 17.83], [2.85, 1.27, 17.83], [5.7, 2.85, 18.73], [1.58, 0.0, 19.63], [4.12, 0.0, 19.63], [2.85, 1.43, 19.74], [2.85, 4.28, 19.74], [4.12, 2.85, 19.85], [1.58, 2.85, 19.85], [5.7, 5.65, 20.75], [2.85, 4.13, 21.67], [2.86, 1.57, 21.65], [1.44, 2.85, 21.76], [4.27, 2.86, 21.75], [0.01, 1.57, 21.8], [0.02, 4.09, 21.89], [2.88, 0.01, 22.82], [4.42, 2.78, 23.7], [1.27, 2.77, 23.68], [5.65, 4.23, 23.84], [5.67, 1.35, 23.61], [1.27, -0.01, 23.97], [4.53, 5.67, 23.78], [2.86, 2.77, 24.91], [0.21, 4.19, 25.68], [1.5, 5.54, 25.79], [2.74, 1.12, 25.85], [4.3, 5.49, 37.62], [4.31, 2.64, 37.62], [0.03, 4.06, 35.65], [0.03, 1.21, 35.7], [4.31, 5.49, 33.7], [1.46, 5.49, 33.7], [0.02, 4.05, 31.75], [0.04, 1.21, 31.72], [4.32, 5.48, 29.76], [1.45, 5.48, 29.71], [5.7, 4.06, 27.55], [0.05, 1.2, 27.86], [1.45, 2.64, 37.62], [1.46, 5.49, 37.62], [2.89, 1.21, 35.65], [2.88, 4.06, 35.7], [1.46, 2.64, 33.7], [4.31, 2.64, 33.7], [2.9, 1.23, 31.74], [2.88, 4.07, 31.71], [1.45, 2.64, 29.76], [4.32, 2.65, 29.71], [2.91, 1.24, 27.7], [2.88, 4.07, 27.8]], "largest_force_eV_per_A": 0.03}, "notes_on_the_results": {"warnings": ["MgAl₂O₄'s bare levels, and so the dipole, are those of its partly filled plane, and may be far from a real surface's. So may the line-up, where the crystals hardly bond.", "Alone, the slab of MgAl₂O₄ has rearranged, moving an atom of O by 2.8 Å. Its bare levels are that slab's, and the work is measured against it.", "The method joins the film to the table's slab again only where under 0.5 J/m² of work is left, so this joined cell is the search's own, and may not be the lowest. A lower one would have a higher work, and could have another line-up and dipole.", "The comparison with measurements had each search's own bare slabs and joined cell, so it doesn't test a work that is found this way."], "why_null": "Values of electron_barrier_eV, hole_barrier_eV, work_of_separation_J_per_m2, shortest_distance_across_A, interface_dipole_eV and bonding that aren't known to be sound are left out."}, "run_times": ["structure search with the learned potential PET-MAD and D3 (87 atoms): 237 s on 16 vCPUs (AMD EPYC).", "r²SCAN+rVV10 potentials and edges of a bulk crystal in our DFT code (14 atoms): 4 s on 16 vCPUs (AMD EPYC).", "HSE06 band edges of a bulk crystal in our DFT code (14 atoms): 11 s on 16 vCPUs (Intel Xeon).", "r²SCAN+rVV10 relaxation of a slab in our DFT code, 3 runs (24 to 87 atoms): 19 to 151 s each on 16 vCPUs (AMD EPYC).", "r²SCAN+rVV10 single point of a slab in our DFT code, 3 runs (24 to 87 atoms): 13 to 135 s each on 16 vCPUs (AMD EPYC, Intel Xeon).", "r²SCAN+rVV10 single point of the table's slab in our DFT code (63 atoms): 81 s on 16 vCPUs (Intel Xeon).", "HSE06 band edges of MgAl₂O₄, at listed points and over the zone, in our DFT code (14 atoms): 17 s on 16 vCPUs (AMD EPYC)."]}